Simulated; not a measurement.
{"series": "Reactions of WH2(CH3)4 in the gas: exchange at W–CH3", "what_changes": "the other molecule", "about": "These values are gathered from the members' own records, and the series may have further members that aren't given here. A pair of members is compared in the methods that have both. The methods disagree on it if two put it in opposite orders, each by more than any stated margin, and it's otherwise too close to tell if one is within that margin. Signs are counted likewise. A percentage is null where the mean size is within the margin. Agreement between methods doesn't show that they're right.", "quantities": [{"quantity": "the reaction's enthalpy at 298 K, in kJ/mol", "methods_and_checks": ["Single points in def2-TZVPD in PySCF, on ωB97X-D3(BJ) structures (or in a few cases ωB97X-V's) that the learned potential OrbMol-v2 proposed, with harmonic thermal terms. Each is one reaction of free molecules in the gas, which was listed by rule, and the pair may react faster in another way. Against measurements on small molecules, ωB97M-V missed three of our five marks. Its reaction enthalpies are off by 7 kJ/mol on average (8%) in 27 cases with no transition metal, which passed, and by 20 (24%) in 14 with one, which missed. Its 16 rates of abstraction are off threefold on average, which passed. Its 12 other rates are off twentyfold, and their changes between like cases by 106%, which missed. The worst are its only two of transition metals: Ti(NMe2)4 with NH3 is ten million times too slow, for no known reason, and Fe(CO)4 with H2, which changes spin, 20,000 times too fast. Its 20 activation energies are off by 7 kJ/mol (42%), which missed. In that order CCSD(T), which lacks that Ti case, is off by 6%, 16%, elevenfold, eightfold and 21%. Four more cases have no calculated rate. Nearly all the rates are of silanes and germanes, and none is of Mo, W, Ru, Rh or Ir, nor of an exchange between centres, a silylation, an addition to an oxo or a transfer of O."], "members": [{"member": "WH2(CH3)4 + H2 → WH3(CH3)3 + CH4", "ωB97M-V": -74.1, "PW6B95-D3(BJ)": -73.7, "PBE0-D3(BJ)": -76.1, "r²SCAN-D4": -70.5}, {"member": "WH2(CH3)4 + SiH4 → WH3(CH3)3 + SiH3CH3", "note": "Its own record has doubts.", "ωB97M-V": -57.4, "PW6B95-D3(BJ)": -55.1, "PBE0-D3(BJ)": -59.3, "r²SCAN-D4": -55.7}], "agreement": {"margin": 4.0, "all methods": {"on_each_member's_sign": {"agree": 2, "disagree": 0}, "on_each_pair's_order": {"agree": 1, "disagree": 0}}, "PW6B95-D3(BJ) against ωB97M-V": {"on_each_member's_sign": {"agree": 2, "disagree": 0}, "on_each_pair's_order": {"agree": 1, "disagree": 0}, "mean_difference": 1.35, "mean_absolute_difference_as_percent_of_the_mean_size": 2.1, "mean_absolute_difference_in_changes_between_members_as_percent_of_their_mean_size": 11.4}, "PBE0-D3(BJ) against ωB97M-V": {"on_each_member's_sign": {"agree": 2, "disagree": 0}, "on_each_pair's_order": {"agree": 1, "disagree": 0}, "mean_difference": -1.95, "mean_absolute_difference_as_percent_of_the_mean_size": 3.0, "mean_absolute_difference_in_changes_between_members_as_percent_of_their_mean_size": 0.6}, "r²SCAN-D4 against ωB97M-V": {"on_each_member's_sign": {"agree": 2, "disagree": 0}, "on_each_pair's_order": {"agree": 1, "disagree": 0}, "mean_difference": 2.65, "mean_absolute_difference_as_percent_of_the_mean_size": 4.0, "mean_absolute_difference_in_changes_between_members_as_percent_of_their_mean_size": 11.4}}}, {"quantity": "the enthalpy of the fastest path's highest saddle over the free reactants at 298 K, in kJ/mol", "methods_and_checks": ["Single points in def2-TZVPD in PySCF, on ωB97X-D3(BJ) structures (or in a few cases ωB97X-V's) that the learned potential OrbMol-v2 proposed, with harmonic thermal terms. Each is one reaction of free molecules in the gas, which was listed by rule, and the pair may react faster in another way. Against measurements on small molecules, ωB97M-V missed three of our five marks. Its reaction enthalpies are off by 7 kJ/mol on average (8%) in 27 cases with no transition metal, which passed, and by 20 (24%) in 14 with one, which missed. Its 16 rates of abstraction are off threefold on average, which passed. Its 12 other rates are off twentyfold, and their changes between like cases by 106%, which missed. The worst are its only two of transition metals: Ti(NMe2)4 with NH3 is ten million times too slow, for no known reason, and Fe(CO)4 with H2, which changes spin, 20,000 times too fast. Its 20 activation energies are off by 7 kJ/mol (42%), which missed. In that order CCSD(T), which lacks that Ti case, is off by 6%, 16%, elevenfold, eightfold and 21%. Four more cases have no calculated rate. Nearly all the rates are of silanes and germanes, and none is of Mo, W, Ru, Rh or Ir, nor of an exchange between centres, a silylation, an addition to an oxo or a transfer of O."], "members": [{"member": "WH2(CH3)4 + H2 → WH3(CH3)3 + CH4", "ωB97M-V": 49.3, "PW6B95-D3(BJ)": 52.7, "PBE0-D3(BJ)": 43.2, "r²SCAN-D4": 48.3}, {"member": "WH2(CH3)4 + SiH4 → WH3(CH3)3 + SiH3CH3", "note": "Its own record has doubts.", "ωB97M-V": 38.2, "PW6B95-D3(BJ)": 31.9, "PBE0-D3(BJ)": 31.1, "r²SCAN-D4": 38.4}], "agreement": {"margin": 4.0, "all methods": {"on_each_member's_sign": {"agree": 2, "disagree": 0}, "on_each_pair's_order": {"agree": 1, "disagree": 0}}, "PW6B95-D3(BJ) against ωB97M-V": {"on_each_member's_sign": {"agree": 2, "disagree": 0}, "on_each_pair's_order": {"agree": 1, "disagree": 0}, "mean_difference": -1.45, "mean_absolute_difference_as_percent_of_the_mean_size": 11.1, "mean_absolute_difference_in_changes_between_members_as_percent_of_their_mean_size": 87.4}, "PBE0-D3(BJ) against ωB97M-V": {"on_each_member's_sign": {"agree": 2, "disagree": 0}, "on_each_pair's_order": {"agree": 1, "disagree": 0}, "mean_difference": -6.6, "mean_absolute_difference_as_percent_of_the_mean_size": 15.1, "mean_absolute_difference_in_changes_between_members_as_percent_of_their_mean_size": 9.0}, "r²SCAN-D4 against ωB97M-V": {"on_each_member's_sign": {"agree": 2, "disagree": 0}, "on_each_pair's_order": {"agree": 1, "disagree": 0}, "mean_difference": -0.4, "mean_absolute_difference_as_percent_of_the_mean_size": 1.4, "mean_absolute_difference_in_changes_between_members_as_percent_of_their_mean_size": 10.8}}}]}